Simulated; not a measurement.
{"formula": "TiNiC", "space_group": "P-62m", "property": "Bader charges", "method": {"name": "r²SCAN, with Bader's analysis of the density", "program": "our DFT code", "known_error": "In our tests on over 100 crystals, our DFT code's and VASP's mean charges of an element differed by 0.01 e in the median, and by about 0.3 e at most, in perchlorates, where our DFT code's match a calculation with all the electrons."}, "notes": ["Sites are numbered by element in the order of the structure's list, and are given only where an element's atoms differ by 0.05 e or more.", "A Bader charge is not an oxidation state: in a salt it's usually smaller, and in an alloy it also counts how the atoms share the space.", "Our own script averages the atoms' charges, and gives any maximum of the density on a bond between two like atoms of a non-metal or metalloid to those atoms.", "Electrons between the atoms, as in an electride, count as an atom's unless the density has a maximum there."], "structure": {"cell": {"a": 5.629, "c": 3.157}, "sites": [["Ti", "3f", 0.4048, 0, 0], ["Ni", "3g", 0.743, 0, 0.5], ["C", "1a", 0, 0, 0], ["C", "2d", "1/3", "2/3", 0.5]], "relaxed_in": "r²SCAN", "starting_structure": "a guess, made by putting other elements into a known structure and scaling its cell"}, "values": {"mean_charges_e": {"Ti": 1.59, "Ni": -0.05, "C": -1.54}, "charges_of_unlike_sites_e": {"C1": -1.35, "C2": -1.63}, "mean_basin_volumes_Å3": {"Ti": 8.3, "Ni": 10.1, "C": 10.5}}, "ground_state": {"method": "r²SCAN", "program": "our DFT code", "energy_above_hull_meV_per_atom": 233, "magnetic_order": "none"}, "run_times": {"this_property": ["Our DFT code, r²SCAN single point with Bader charges (9 atoms, 1,296 k-points): 36 s on 4 vCPUs (AMD EPYC)."]}}